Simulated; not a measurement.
{"series": "Wet etching by HO₂⁻, keeping its O–O bond, with 3 further water molecules: Si–OSiH₃, with F or CH₃ on the centre", "what_changes": "the number of CH₃ groups on the centre", "about": "These values are gathered from the members' own records, and the series may have further members that aren't given here. A pair of members is compared in the methods that have both. The methods disagree on it if two put it in opposite orders, each by more than any stated margin, and it's otherwise too close to tell if one is within that margin. Signs are counted likewise. A percentage is null where the mean size is within the margin. Agreement between methods doesn't show that they're right.", "quantities": [{"quantity": "the free-energy barrier at 25 °C, in kJ/mol, as the largest rise from the separate reactants, their complex or an intermediate", "methods_and_checks": ["Each cluster is a free molecule, whose name gives the bond that breaks after a dash, or as atoms 1 and 2 of its SMILES, and one step's rate isn't a film's etch rate. The functionals' values are def2-TZVPD single points by PySCF 2.15.1, in SMD water unless another continuum is named, on B3LYP-D4's structures, which a learned potential proposed, and with B3LYP-D4's vibrations. Any CCSD(T) is Psi4 1.11's DLPNO, with MP2's correction to the basis limit and ωB97M-V's solvation. The separate reactants are the cluster alone, and the etchant with its waters, each at 1 mol/L but for water, which is pure. Every method's barrier is along the path whose top is the lowest found by ωB97M-V, though it may start from a minimum beside that path, and every method's highest free energy is on that same path, which needn't be the lowest by the other methods. These calculations missed their check against measurements. ωB97M-V's barriers are 13 kJ/mol (17%) off on average for molecules in water, and order 49 of 53 clearly different pairs rightly, but its differences are about as far off as the measured ones are large. Against films' etch rates it's 27 kJ/mol (30%) off for Si, Ge and their compounds, and 44 (54%) too low for metals' oxides. It orders only 24 of 35 clear pairs of films rightly, and wrongly makes nitride faster than silica in dilute HF, and Ge slower than Si in H₂O₂."], "members": [{"member": "SiF₃–OSiH₃", "note": "Associative. Its record lists a doubt.", "ωB97M-V": 61.5, "PBE0-D3(BJ)": 59.7, "r²SCAN-D4": 47.0, "LC-ωPBE-D3(BJ)": 56.7, "CCSD(T)": 74.0, "ωB97M-V in C-PCM": 66.9}, {"member": "Si(CH₃)₃–OSiH₃", "note": "Associative.", "ωB97M-V": 72.6, "PBE0-D3(BJ)": 81.3, "r²SCAN-D4": 74.5, "LC-ωPBE-D3(BJ)": 83.4, "ωB97M-V in C-PCM": 74.1}], "agreement": {"margin": 4.0, "all methods": {"on_each_member's_sign": {"agree": 2, "disagree": 0}, "on_each_pair's_order": {"agree": 1, "disagree": 0}}, "PBE0-D3(BJ) against ωB97M-V": {"on_each_member's_sign": {"agree": 2, "disagree": 0}, "on_each_pair's_order": {"agree": 1, "disagree": 0}, "mean_difference": 3.45, "mean_absolute_difference_as_percent_of_the_mean_size": 7.8, "mean_absolute_difference_in_changes_between_members_as_percent_of_their_mean_size": 94.6}, "r²SCAN-D4 against ωB97M-V": {"on_each_member's_sign": {"agree": 2, "disagree": 0}, "on_each_pair's_order": {"agree": 1, "disagree": 0}, "mean_difference": -6.3, "mean_absolute_difference_as_percent_of_the_mean_size": 12.2, "mean_absolute_difference_in_changes_between_members_as_percent_of_their_mean_size": 147.7}, "LC-ωPBE-D3(BJ) against ωB97M-V": {"on_each_member's_sign": {"agree": 2, "disagree": 0}, "on_each_pair's_order": {"agree": 1, "disagree": 0}, "mean_difference": 3.0, "mean_absolute_difference_as_percent_of_the_mean_size": 11.6, "mean_absolute_difference_in_changes_between_members_as_percent_of_their_mean_size": 140.5}, "ωB97M-V in C-PCM against ωB97M-V": {"on_each_member's_sign": {"agree": 2, "disagree": 0}, "on_each_pair's_order": {"agree": 1, "disagree": 0}, "mean_difference": 3.45, "mean_absolute_difference_as_percent_of_the_mean_size": 5.1, "mean_absolute_difference_in_changes_between_members_as_percent_of_their_mean_size": 35.1}}}, {"quantity": "the path's highest free energy above the separate reactants at 25 °C, in kJ/mol", "methods_and_checks": ["Each cluster is a free molecule, whose name gives the bond that breaks after a dash, or as atoms 1 and 2 of its SMILES, and one step's rate isn't a film's etch rate. The functionals' values are def2-TZVPD single points by PySCF 2.15.1, in SMD water unless another continuum is named, on B3LYP-D4's structures, which a learned potential proposed, and with B3LYP-D4's vibrations. Any CCSD(T) is Psi4 1.11's DLPNO, with MP2's correction to the basis limit and ωB97M-V's solvation. The separate reactants are the cluster alone, and the etchant with its waters, each at 1 mol/L but for water, which is pure. Every method's barrier is along the path whose top is the lowest found by ωB97M-V, though it may start from a minimum beside that path, and every method's highest free energy is on that same path, which needn't be the lowest by the other methods. These calculations missed their check against measurements. ωB97M-V's barriers are 13 kJ/mol (17%) off on average for molecules in water, and order 49 of 53 clearly different pairs rightly, but its differences are about as far off as the measured ones are large. Against films' etch rates it's 27 kJ/mol (30%) off for Si, Ge and their compounds, and 44 (54%) too low for metals' oxides. It orders only 24 of 35 clear pairs of films rightly, and wrongly makes nitride faster than silica in dilute HF, and Ge slower than Si in H₂O₂."], "members": [{"member": "SiF₃–OSiH₃", "ωB97M-V": 29.8, "PBE0-D3(BJ)": 34.1, "r²SCAN-D4": 27.0, "LC-ωPBE-D3(BJ)": 34.1, "CCSD(T)": 33.1, "ωB97M-V in C-PCM": 33.8}, {"member": "Si(CH₃)₃–OSiH₃", "ωB97M-V": 72.6, "PBE0-D3(BJ)": 81.3, "r²SCAN-D4": 74.5, "LC-ωPBE-D3(BJ)": 83.4, "ωB97M-V in C-PCM": 74.1}], "agreement": {"margin": 4.0, "all methods": {"on_each_member's_sign": {"agree": 2, "disagree": 0}, "on_each_pair's_order": {"agree": 1, "disagree": 0}}, "PBE0-D3(BJ) against ωB97M-V": {"on_each_member's_sign": {"agree": 2, "disagree": 0}, "on_each_pair's_order": {"agree": 1, "disagree": 0}, "mean_difference": 6.5, "mean_absolute_difference_as_percent_of_the_mean_size": 12.7, "mean_absolute_difference_in_changes_between_members_as_percent_of_their_mean_size": 10.3}, "r²SCAN-D4 against ωB97M-V": {"on_each_member's_sign": {"agree": 2, "disagree": 0}, "on_each_pair's_order": {"agree": 1, "disagree": 0}, "mean_difference": -0.45, "mean_absolute_difference_as_percent_of_the_mean_size": 4.6, "mean_absolute_difference_in_changes_between_members_as_percent_of_their_mean_size": 11.0}, "LC-ωPBE-D3(BJ) against ωB97M-V": {"on_each_member's_sign": {"agree": 2, "disagree": 0}, "on_each_pair's_order": {"agree": 1, "disagree": 0}, "mean_difference": 7.55, "mean_absolute_difference_as_percent_of_the_mean_size": 14.7, "mean_absolute_difference_in_changes_between_members_as_percent_of_their_mean_size": 15.2}, "ωB97M-V in C-PCM against ωB97M-V": {"on_each_member's_sign": {"agree": 2, "disagree": 0}, "on_each_pair's_order": {"agree": 1, "disagree": 0}, "mean_difference": 2.75, "mean_absolute_difference_as_percent_of_the_mean_size": 5.4, "mean_absolute_difference_in_changes_between_members_as_percent_of_their_mean_size": 5.8}}}]}